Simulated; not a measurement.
{"series": "Ti3Al (D019) with any excess held in solution", "what_changes": "the composition", "about": "These values are gathered from the members' own records, and the series may have further members that aren't given here. A pair of members is compared in the methods that have both. The methods disagree on it if two put it in opposite orders, each by more than any stated margin, and it's otherwise too close to tell if one is within that margin. Signs are counted likewise. A percentage is null where the mean size is within the margin. Agreement between methods doesn't show that they're right.", "quantities": [{"quantity": "the activation energy for carrying Al through the bulk, in the direction where it's least, in eV", "methods_and_checks": ["Plane-wave DFT, on the structures of each member's meta-GGA, which began from a learned potential's search. PBEsol and RPBE are single points. An activation energy is the slope of the net transport's Arrhenius plot at 300 °C, with dilute defects in equilibrium, and includes their formation. In a compound a tracer's can be lower. This method missed its lab check. The main method differed from the measured values of 12 energies of vacancies' formation and migration by 12% on average; 5 elements' activation energies of self-diffusion by 3% on average; 5 elements' diffusion coefficients at high temperatures by a factor of 6.9 on average (all too low); 7 tracers' activation energies in compounds by 27% on average (5 too high); and 4 tracers' diffusion coefficients in compounds by a factor of 110 on average (all too low). Those are in Al, Co, Cu, Mo, MoSi2, Ni2Si, Ni3Al, NiAl, TiAl and W, and we found no firm value for Ru, Rh or Ir. Only the compounds' tracers were outside our limits. Compounds were taken as exactly stoichiometric, though a slight excess of one element can move their energies by more than these misses."], "members": [{"member": "0.2 at.% more Ti"}, {"member": "stoichiometric"}, {"member": "0.2 at.% more Al"}]}, {"quantity": "the activation energy for carrying Ti through the bulk, in the direction where it's least, in eV", "methods_and_checks": ["Plane-wave DFT, on the structures of each member's meta-GGA, which began from a learned potential's search. PBEsol and RPBE are single points. An activation energy is the slope of the net transport's Arrhenius plot at 300 °C, with dilute defects in equilibrium, and includes their formation. In a compound a tracer's can be lower. This method missed its lab check. The main method differed from the measured values of 12 energies of vacancies' formation and migration by 12% on average; 5 elements' activation energies of self-diffusion by 3% on average; 5 elements' diffusion coefficients at high temperatures by a factor of 6.9 on average (all too low); 7 tracers' activation energies in compounds by 27% on average (5 too high); and 4 tracers' diffusion coefficients in compounds by a factor of 110 on average (all too low). Those are in Al, Co, Cu, Mo, MoSi2, Ni2Si, Ni3Al, NiAl, TiAl and W, and we found no firm value for Ru, Rh or Ir. Only the compounds' tracers were outside our limits. Compounds were taken as exactly stoichiometric, though a slight excess of one element can move their energies by more than these misses."], "members": [{"member": "0.2 at.% more Ti"}, {"member": "stoichiometric"}, {"member": "0.2 at.% more Al"}]}, {"quantity": "the activation energy for carrying whole formula units through the bulk, in the direction where it's least, in eV", "methods_and_checks": ["Plane-wave DFT, on the structures of each member's meta-GGA, which began from a learned potential's search. PBEsol and RPBE are single points. An activation energy is the slope of the net transport's Arrhenius plot at 300 °C, with dilute defects in equilibrium, and includes their formation. In a compound a tracer's can be lower. This method missed its lab check. The main method differed from the measured values of 12 energies of vacancies' formation and migration by 12% on average; 5 elements' activation energies of self-diffusion by 3% on average; 5 elements' diffusion coefficients at high temperatures by a factor of 6.9 on average (all too low); 7 tracers' activation energies in compounds by 27% on average (5 too high); and 4 tracers' diffusion coefficients in compounds by a factor of 110 on average (all too low). Those are in Al, Co, Cu, Mo, MoSi2, Ni2Si, Ni3Al, NiAl, TiAl and W, and we found no firm value for Ru, Rh or Ir. Only the compounds' tracers were outside our limits. Compounds were taken as exactly stoichiometric, though a slight excess of one element can move their energies by more than these misses."], "members": [{"member": "0.2 at.% more Ti"}, {"member": "stoichiometric"}, {"member": "0.2 at.% more Al"}]}]}